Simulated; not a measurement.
{"material": "F-43m NbFeSb(110) on Pnma LaYO₃(100)", "family": "junctions of semiconductors and insulators", "design": {"substrate": "LaYO3", "film": "NbFeSb", "fit": 1}, "method": "One abrupt interface between two stoichiometric slabs in vacuum, at 0 K, with the film strained to the substrate. Indices are on the axes of each space group's standard setting. Each crystal was relaxed beforehand in r²SCAN+rVV10 in VASP. The learned potential PET-MAD ranked its faces and endings, and with D3 chose the arrangement, and but for magnetic metals and some other magnets set the film's thinning and inner displacements and each slab's far face, which DFT holds as they are. r²SCAN+rVV10 in our DFT code (PAW, 480 eV, dipole correction) relaxed up to 6 Å on each side of the interface, and the same atoms of each slab alone, for up to three pairs of endings. The values are those of the pair with the highest work of separation less the cost of its two cuts, which is the potential's less what the bare slabs gain in DFT. Band edges are those of the unstrained bulk crystals in HSE06, plus any spin–orbit shift from r²SCAN in VASP, lined up by the atoms' potentials in each slab's middle, and followed to the interface along any field there.", "check_against_measurements": {"summary": "The valence offsets were compared with published measurements on 103 pairs, whatever face was measured, and the conduction offsets on 40, many of them derived from measured gaps. They were 0.91 and 0.93 eV off (root mean square). Half of the valence offsets were within 0.38 eV, but 19 missed by over 1 eV, and the worst by 3.9 eV. Sorted afterwards, those with a face that is said to be made neutral by a partly filled plane, or with a warning of a field, did no better than predicting no change, and those with a gap of over 6 eV were about 1.2 eV off. The work and the dipole are unchecked. About a fifth of the library was added after this comparison: most of its magnets, ordered alloys and semimetals, every crystal of over 24 atoms, and those with Pr, Nd or a noble gas.", "properties": {"valence offset": {"bar": "missed, with a mean error in a change of 0.92 eV, against a bar of 0.35 and 1.76 for predicting no change", "least_change_taken_as_resolved": "0.95 eV"}, "conduction offset": {"bar": "missed, with a mean error in a change of 0.70 eV, against a bar of 0.35 and 1.42 for predicting no change", "least_change_taken_as_resolved": "0.95 eV"}}}, "known_limit": "Our DFT code often warns that a k-mesh, which is shifted off Γ, lacks the crystal's symmetry. For 107 bulk crystals with that warning, the HSE06 gaps were within 0.1 eV of VASP's. Its effect on the slabs is untested.", "warnings": ["Nothing tests how far the two crystals would react in time, or whether this interface could be grown. Other faces, endings or oxygen contents can give very different values."], "caution": "Some of these results are doubtful; see the notes after them.", "substrate": {"formula": "LaYO3", "space_group": "Pnma", "lattice_lengths_A": [6.075, 8.487, 5.868], "face": "(100)", "cells_in_the_ending": 1, "outer_planes_before_relaxing": "O₂, LaO at 0.8 Å, Y₂ at 1.2 Å, LaO at 1.5 Å", "on_the_relaxed_bare_face": "each element's outermost atom lies at a depth of 0.0 Å for O, 0.6 Å for La and 0.8 Å for Y", "hse06_gap_eV": 6.36, "r2scan_rvv10_gap_without_spin_orbit_coupling_eV": 4.99, "spin_orbit_coupling_included": true, "bare_ionisation_energy_eV": 6.52, "bare_electron_affinity_eV": 0.17}, "film": {"formula": "NbFeSb", "space_group": "F-43m", "lattice_lengths_A": [5.91, 5.91, 5.91], "face": "(110)", "cells_in_the_ending": 1, "outer_planes_before_relaxing": "NbFeSb, NbFeSb at 2.1 Å", "on_the_relaxed_bare_face": "each element's outermost atom lies at a depth of 0.0 Å for Sb, 0.3 Å for Nb and 0.3 Å for Fe", "note": "The lattice lengths are the unstrained crystal's, and the bare levels the strained film's.", "hse06_gap_eV": 1.26, "r2scan_rvv10_gap_without_spin_orbit_coupling_eV": 0.75, "spin_orbit_coupling_included": true, "bare_ionisation_energy_eV": 4.7, "bare_electron_affinity_eV": 3.44}, "fit": "2 cells of NbFeSb(110) on 1 of LaYO₃(100), with [001] along [001], in 49.8 Å² and 126 atoms; the film is strained by +1.5% and −0.7% in the plane and −0.4% along its normal", "values": {"valence_offset_eV": 3.3, "conduction_offset_eV": -1.8, "work_of_separation_J_per_m2": 2.1, "shortest_distance_across_A": 1.99, "interface_dipole_eV": 1.48, "alignment": "straddling (type I), with the lower conduction edge in NbFeSb and the higher valence edge in NbFeSb"}, "standard_errors": {}, "definitions": {"valence_offset_eV": "The film's valence edge less the substrate's.", "conduction_offset_eV": "The film's conduction edge less the substrate's.", "work_of_separation_J_per_m2": "The energy to part the interface into two relaxed slabs, with the film still strained.", "shortest_distance_across_A": "The shortest distance between an atom of the substrate and one of the film.", "interface_dipole_eV": "How far joining raises the film's levels against the substrate's, from where a common vacuum level puts them."}, "search": ["the learned potential PET-MAD, with D3's dispersion, relaxed 32 placings, and has a work of separation of 2.26 J/m² for this one", "LaYO₃ ends, before relaxing and in one cell of its face, in O₂, LaO at 0.8 Å, Y₂ at 1.2 Å, LaO at 1.5 Å", "NbFeSb ends, before relaxing and in one cell of its face, in NbFeSb, NbFeSb at 2.1 Å"], "other_endings": [], "bonding": "shortest distance across 1.99 Å (Nb–O, the film's atom first); contacts within 1.17 times their covalent radii and 0.7 Å of both atoms' shortest: Nb–O 4.0 per nm² at 1.99 Å, Fe–La 4.0 per nm² at 2.94–3.62 Å, Sb–Y 4.0 per nm² at 3.14 Å", "structure": {"cell_A": [[5.868, 0.0, 0.0], [0.0, 8.487, 0.0], [0.0, 0.0, 53.76]], "symbols": "O O O La Y Y La O O O O O O La Y Y La O O O O O O La Y Y La O O O O O O La Y Y La O O O O O O La Y Y La O O O O O O La Y Y La O O O Nb Fe Sb Nb Fe Sb Nb Fe Sb Nb Fe Sb Nb Fe Sb Nb Fe Sb Nb Fe Sb Nb Fe Sb Nb Fe Sb Nb Fe Sb Nb Fe Sb Nb Fe Sb Nb Fe Sb Nb Fe Sb Nb Fe Sb Nb Fe Sb Nb Fe Sb Nb Fe Sb Nb Fe Sb Nb Fe Sb Nb Fe Sb Nb Fe Sb", "substrate_atoms": 60, "positions_from_the_learned_potential_A": [[5.12, 4.11, 6.9], [5.12, 0.13, 6.9], [2.28, 2.12, 7.37], [5.82, 6.36, 7.55], [3.1, 0.1, 7.76], [3.1, 4.14, 7.76], [0.06, 2.12, 7.85], [3.57, 6.36, 7.97], [1.27, 4.88, 8.92], [1.27, 7.86, 8.92], [4.01, 3.69, 9.63], [4.01, 0.55, 9.63], [0.77, 2.12, 10.31], [2.8, 6.37, 10.4], [0.03, 0.01, 10.72], [0.03, 4.23, 10.72], [3.02, 2.12, 11.08], [5.15, 6.37, 11.02], [1.81, 4.83, 11.92], [1.81, 7.9, 11.92], [4.74, 3.66, 12.6], [4.74, 0.59, 12.6], [2.17, 2.12, 13.42], [0.09, 6.37, 13.48], [2.93, 0.0, 13.78], [2.93, 4.24, 13.78], [5.77, 2.12, 14.08], [3.7, 6.37, 14.14], [1.13, 4.83, 14.96], [1.13, 7.9, 14.96], [4.06, 3.66, 15.64], [4.06, 0.59, 15.64], [0.76, 2.12, 16.45], [2.84, 6.37, 16.51], [0.0, 0.0, 16.82], [0.0, 4.24, 16.82], [3.03, 2.12, 17.12], [5.1, 6.37, 17.18], [1.81, 4.83, 17.99], [1.81, 7.9, 17.99], [4.74, 3.66, 18.68], [4.74, 0.59, 18.68], [2.19, 2.12, 19.55], [0.07, 6.37, 19.61], [2.94, 8.48, 19.82], [2.94, 4.25, 19.82], [5.75, 2.12, 20.15], [3.65, 6.37, 20.19], [1.17, 4.83, 21.07], [1.16, 7.92, 21.06], [4.1, 3.68, 21.69], [4.11, 0.57, 21.68], [0.61, 2.12, 22.5], [2.89, 6.35, 22.56], [5.86, 8.43, 22.86], [5.87, 4.3, 22.86], [2.86, 2.12, 23.0], [5.14, 6.37, 22.77], [2.05, 4.41, 23.84], [2.05, 8.3, 23.83], [2.05, 8.48, 46.55], [3.49, 2.11, 46.5], [5.01, 8.48, 46.86], [4.94, 2.12, 44.68], [0.61, 8.48, 44.61], [2.0, 2.12, 44.54], [2.02, 8.48, 42.49], [3.5, 2.11, 42.49], [4.95, 8.48, 42.55], [4.94, 2.11, 40.44], [0.55, 8.48, 40.44], [2.0, 2.12, 40.44], [2.01, 8.48, 38.36], [3.49, 2.11, 38.36], [4.94, 8.48, 38.36], [4.94, 2.11, 36.28], [0.55, 8.48, 36.28], [2.0, 2.12, 36.28], [2.01, 8.48, 34.2], [3.49, 2.11, 34.2], [4.94, 8.48, 34.2], [4.94, 2.11, 32.12], [0.55, 8.48, 32.12], [2.0, 2.12, 32.12], [2.03, 8.48, 30.03], [3.5, 2.11, 30.06], [4.95, 8.48, 30.03], [4.98, 2.12, 27.96], [0.6, 8.48, 28.0], [2.01, 2.11, 27.93], [2.27, 8.45, 25.78], [3.53, 2.12, 25.97], [5.1, 0.02, 25.87], [2.05, 4.24, 46.55], [3.49, 6.36, 46.5], [5.01, 4.24, 46.86], [4.94, 6.36, 44.68], [0.61, 4.24, 44.61], [2.0, 6.36, 44.54], [2.02, 4.24, 42.49], [3.5, 6.36, 42.49], [4.95, 4.24, 42.55], [4.94, 6.36, 40.44], [0.55, 4.24, 40.44], [2.0, 6.36, 40.44], [2.01, 4.24, 38.36], [3.49, 6.36, 38.36], [4.94, 4.24, 38.36], [4.94, 6.36, 36.28], [0.55, 4.24, 36.28], [2.0, 6.36, 36.28], [2.01, 4.24, 34.2], [3.49, 6.36, 34.2], [4.94, 4.24, 34.2], [4.94, 6.36, 32.12], [0.55, 4.24, 32.12], [2.0, 6.36, 32.12], [2.03, 4.23, 30.03], [3.5, 6.36, 30.07], [4.95, 4.24, 30.03], [4.98, 6.36, 27.96], [0.6, 4.23, 28.0], [2.01, 6.36, 27.96], [2.27, 4.26, 25.78], [3.61, 6.36, 26.06], [5.1, 4.22, 25.87]], "relaxed_positions_A": [[5.12, 4.11, 6.9], [5.12, 0.13, 6.9], [2.28, 2.12, 7.37], [5.82, 6.36, 7.55], [3.1, 0.1, 7.76], [3.1, 4.14, 7.76], [0.06, 2.12, 7.85], [3.57, 6.36, 7.97], [1.27, 4.88, 8.92], [1.27, 7.86, 8.92], [4.01, 3.69, 9.63], [4.01, 0.55, 9.63], [0.77, 2.12, 10.31], [2.8, 6.37, 10.4], [0.03, 0.01, 10.72], [0.03, 4.23, 10.72], [3.02, 2.12, 11.08], [5.15, 6.37, 11.02], [1.81, 4.83, 11.92], [1.81, 7.9, 11.92], [4.74, 3.66, 12.6], [4.74, 0.59, 12.6], [2.17, 2.12, 13.42], [0.09, 6.37, 13.48], [2.93, 0.0, 13.78], [2.93, 4.24, 13.78], [5.77, 2.12, 14.08], [3.7, 6.37, 14.14], [1.13, 4.83, 14.96], [1.13, 7.9, 14.96], [4.06, 3.66, 15.64], [4.06, 0.59, 15.64], [0.76, 2.12, 16.45], [2.84, 6.37, 16.51], [0.0, 0.0, 16.82], [0.0, 4.24, 16.82], [3.03, 2.12, 17.12], [5.1, 6.37, 17.18], [1.81, 4.83, 17.99], [1.81, 7.9, 17.99], [4.74, 3.66, 18.68], [4.74, 0.59, 18.68], [2.18, 2.12, 19.52], [0.07, 6.37, 19.6], [2.94, 8.49, 19.83], [2.94, 4.24, 19.83], [5.76, 2.12, 20.17], [3.64, 6.36, 20.17], [1.15, 4.8, 21.04], [1.15, 7.93, 21.04], [4.1, 3.68, 21.7], [4.1, 0.57, 21.7], [0.65, 2.12, 22.51], [2.91, 6.36, 22.53], [5.89, 8.43, 22.86], [5.89, 4.3, 22.86], [2.89, 2.12, 23.08], [5.14, 6.36, 22.79], [2.04, 4.47, 23.87], [2.04, 8.25, 23.87], [2.08, 8.49, 46.57], [3.51, 2.12, 46.52], [5.04, 8.48, 46.88], [4.96, 2.12, 44.69], [0.63, 8.48, 44.63], [2.02, 2.12, 44.56], [2.05, 8.49, 42.51], [3.52, 2.12, 42.5], [4.97, 8.48, 42.57], [4.97, 2.12, 40.46], [0.58, 8.48, 40.46], [2.03, 2.12, 40.46], [2.03, 8.48, 38.38], [3.51, 2.12, 38.38], [4.96, 8.48, 38.38], [4.97, 2.12, 36.3], [0.58, 8.48, 36.3], [2.03, 2.12, 36.3], [2.03, 8.48, 34.22], [3.51, 2.12, 34.22], [4.96, 8.48, 34.22], [4.97, 2.12, 32.14], [0.58, 8.48, 32.14], [2.03, 2.12, 32.14], [2.04, 8.49, 30.06], [3.51, 2.12, 30.06], [4.96, 8.48, 30.06], [4.98, 2.12, 27.98], [0.6, 8.5, 27.99], [2.01, 2.12, 27.98], [2.2, 8.46, 25.84], [3.49, 2.12, 25.96], [5.06, 0.04, 25.89], [2.08, 4.24, 46.57], [3.51, 6.36, 46.52], [5.04, 4.24, 46.88], [4.96, 6.36, 44.69], [0.63, 4.24, 44.63], [2.02, 6.36, 44.56], [2.05, 4.24, 42.51], [3.52, 6.36, 42.5], [4.97, 4.24, 42.57], [4.97, 6.36, 40.46], [0.58, 4.24, 40.46], [2.03, 6.36, 40.46], [2.03, 4.24, 38.38], [3.51, 6.36, 38.38], [4.96, 4.24, 38.38], [4.97, 6.36, 36.3], [0.58, 4.24, 36.3], [2.03, 6.36, 36.3], [2.03, 4.24, 34.22], [3.51, 6.36, 34.22], [4.96, 4.24, 34.22], [4.97, 6.36, 32.14], [0.58, 4.24, 32.14], [2.03, 6.36, 32.14], [2.04, 4.24, 30.06], [3.5, 6.36, 30.07], [4.96, 4.24, 30.06], [4.95, 6.36, 27.97], [0.6, 4.23, 27.99], [1.99, 6.36, 28.0], [2.2, 4.26, 25.84], [3.59, 6.36, 26.09], [5.06, 4.2, 25.89]], "largest_force_eV_per_A": 0.029}, "notes_on_the_results": {"warnings": ["Alone, the slab of NbFeSb has states deep in its gap, as a face that isn't fully reconstructed does. Its bare levels, the dipole and the work may therefore be far from a real surface's, and so may the line-up where the crystals hardly bond.", "The joined cell has next to no gap in r²SCAN, so the offsets depend on how the states there are filled."]}, "run_times": ["structure search with the learned potential PET-MAD and D3 (126 atoms): 164 s on 16 vCPUs (AMD EPYC).", "r²SCAN+rVV10 potentials and edges of a bulk crystal in our DFT code, 2 runs (3 to 20 atoms): 3 to 8 s each on 16 vCPUs (AMD EPYC).", "HSE06 band edges of a bulk crystal in our DFT code (20 atoms): 29 s on 60 vCPUs (AMD EPYC).", "HSE06 band edges of a bulk crystal in our DFT code (3 atoms): 11 s on 16 vCPUs (AMD EPYC).", "r²SCAN+rVV10 relaxation of a slab in our DFT code, 3 runs (60 to 126 atoms): 111 to 841 s each on 16 vCPUs (Intel Xeon).", "r²SCAN+rVV10 single point of a slab in our DFT code, 3 runs (60 to 126 atoms): 30 to 403 s each on 16 vCPUs (AMD EPYC, Intel Xeon)."]}